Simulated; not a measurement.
{"series": "On bare α-Al₂O₃(0001), one Al atom takes 3 Cl and then one py after another", "what_changes": "their number", "about": "These values are gathered from the members' own records, and the series may have further members that aren't given here. A pair of members is compared in the methods that have both. The methods disagree on it if two put it in opposite orders, each by more than any stated margin, and it's otherwise too close to tell if one is within that margin. Signs are counted likewise. A percentage is null where the mean size is within the margin. Agreement between methods doesn't show that they're right.", "quantities": [{"quantity": "the energy to take up the last ligand, in eV", "methods_and_checks": ["A model of a step in thermal atomic layer etching. Materials and reagents are varied systematically, so this pair needn't be a known or workable etch. Each value is the energy of its equation's right side less the left, so a large positive one is a very unfavourable step. What isn't in square brackets is a gas. Each gas is the one written molecule, though some would condense or form dimers, as those of Al and Ga do strongly. Plane-wave PAW DFT, with no zero-point terms. Learned potentials proposed the structures, r²SCAN+rVV10 converged them, and any other method is a single point on those. RPBE has no dispersion term, so can put a state that dispersion binds, as it does a large adsorbed molecule, far too high. This sort of step hasn't been checked against measurements on surfaces. With two or more ligands on the atom, one search alone can miss a far lower form. "], "members": [{"member": "1", "note": "[Al with 3 Cl, 3 H] + pyridine → [Al with 3 Cl and 1 py, 3 H]. With 3 Cl, the Al atom has moved 5.6 Å from its site. With 3 Cl and 1 py, the Al atom has moved 4.6 Å from its site, and is already partly removed. With 3 Cl and 1 py, a ligand is mainly bonded to a neighbouring Al atom. In r²SCAN+rVV10 the last py's uptake costs energy. Only forms that hold it on this Al atom were counted, so that state may be a forced one, whose energy includes the cost of opening the site, or a lower form was missed. The bonds that tie the atom to the surface fall from 3 to 1. py is pyridine. By a learned potential, the surface with 3 Cl and 1 py on its Al atom and 3 H on its O atoms is metastable by about 3.0 eV.", "r²SCAN+rVV10": 1.11, "HSE06-D3(BJ)": 1.04, "rev-vdW-DF2": 1.1, "RPBE": 1.7, "ωB97M-V": 1.09}, {"member": "2", "note": "[Al with 3 Cl and 1 py, 3 H] + pyridine → [Al with 3 Cl and 2 py, 3 H]. With 3 Cl and 1 py, the Al atom has moved 4.6 Å from its site, and is already partly removed. With 3 Cl and 1 py, a ligand is mainly bonded to a neighbouring Al atom. In r²SCAN+rVV10 the first py's uptake costs 1.12 eV. So the state with one may be a forced one, or have a lower form, which makes the second's uptake look stronger. With 3 Cl and 2 py, the Al atom has moved 7.0 Å from its site, and is already partly removed. py is pyridine. By a learned potential, the surface with 3 Cl and 1 py on its Al atom and 3 H on its O atoms is metastable by about 3.0 eV. Its own record lists a doubt.", "r²SCAN+rVV10": -0.88, "HSE06-D3(BJ)": -1.03, "rev-vdW-DF2": -0.73, "RPBE": 0.23, "ωB97M-V": -0.91}], "agreement": {"margin": 0.03, "all methods but RPBE": {"on_each_member's_sign": {"agree": 2, "disagree": 0}, "on_each_pair's_order": {"agree": 1, "disagree": 0}}, "all methods": {"on_each_member's_sign": {"agree": 1, "disagree": 1}, "on_each_pair's_order": {"agree": 1, "disagree": 0}}, "HSE06-D3(BJ) against r²SCAN+rVV10": {"on_each_member's_sign": {"agree": 2, "disagree": 0}, "on_each_pair's_order": {"agree": 1, "disagree": 0}, "mean_difference": -0.11, "mean_absolute_difference_as_percent_of_the_mean_size": 11.1, "mean_absolute_difference_in_changes_between_members_as_percent_of_their_mean_size": 4.0}, "rev-vdW-DF2 against r²SCAN+rVV10": {"on_each_member's_sign": {"agree": 2, "disagree": 0}, "on_each_pair's_order": {"agree": 1, "disagree": 0}, "mean_difference": 0.07, "mean_absolute_difference_as_percent_of_the_mean_size": 8.0, "mean_absolute_difference_in_changes_between_members_as_percent_of_their_mean_size": 8.0}, "ωB97M-V against r²SCAN+rVV10": {"on_each_member's_sign": {"agree": 2, "disagree": 0}, "on_each_pair's_order": {"agree": 1, "disagree": 0}, "mean_difference": -0.025, "mean_absolute_difference_as_percent_of_the_mean_size": 2.5, "mean_absolute_difference_in_changes_between_members_as_percent_of_their_mean_size": 0.5}, "RPBE against r²SCAN+rVV10": {"on_each_member's_sign": {"agree": 1, "disagree": 1}, "on_each_pair's_order": {"agree": 1, "disagree": 0}, "mean_difference": 0.85, "mean_absolute_difference_as_percent_of_the_mean_size": 85.4, "mean_absolute_difference_in_changes_between_members_as_percent_of_their_mean_size": 26.1}}}, {"quantity": "the energy for the atom to leave with its ligands, in eV", "methods_and_checks": ["A model of a step in thermal atomic layer etching. Materials and reagents are varied systematically, so this pair needn't be a known or workable etch. Each value is the energy of its equation's right side less the left, so a large positive one is a very unfavourable step. What isn't in square brackets is a gas. Each gas is the one written molecule, though some would condense or form dimers, as those of Al and Ga do strongly. Plane-wave PAW DFT, with no zero-point terms. Learned potentials proposed the structures, r²SCAN+rVV10 converged them, and any other method is a single point on those. RPBE has no dispersion term, so can put a state that dispersion binds, as it does a large adsorbed molecule, far too high. This sort of step hasn't been checked against measurements on surfaces. With two or more ligands on the atom, one search alone can miss a far lower form. "], "members": [{"member": "1", "note": "[Al with 3 Cl and 1 py, 3 H] → [vacancy, 3 H] + AlCl₃(py). With 3 Cl and 1 py, the Al atom has moved 4.6 Å from its site, and is already partly removed. With 3 Cl and 1 py, a ligand is mainly bonded to a neighbouring Al atom. In r²SCAN+rVV10 the last py's uptake costs energy. Only forms that hold it on this Al atom were counted, so that state may be a forced one, whose energy includes the cost of opening the site, or a lower form was missed. The bonds that tie the atom to the surface fall from 3 to 1. By a learned potential, the surface with 3 Cl and 1 py on its Al atom and 3 H on its O atoms is metastable by about 3.0 eV.", "r²SCAN+rVV10": 2.69, "HSE06-D3(BJ)": 2.97, "rev-vdW-DF2": 2.44, "RPBE": 1.04, "ωB97M-V": 2.72}, {"member": "2", "note": "[Al with 3 Cl and 2 py, 3 H] → [vacancy, 3 H] + AlCl₃(py)₂. With 3 Cl and 2 py, the Al atom has moved 7.0 Å from its site, and is already partly removed. By a learned potential, the surface with 3 Cl and 2 py on its Al atom and 3 H on its O atoms is metastable by about 1.6 eV. Its own record lists a doubt.", "r²SCAN+rVV10": 2.86, "HSE06-D3(BJ)": 3.31, "rev-vdW-DF2": 2.53, "RPBE": 0.63, "ωB97M-V": 2.92}], "agreement": {"margin": 0.03, "all methods but RPBE": {"on_each_member's_sign": {"agree": 2, "disagree": 0}, "on_each_pair's_order": {"agree": 1, "disagree": 0}}, "all methods": {"on_each_member's_sign": {"agree": 2, "disagree": 0}, "on_each_pair's_order": {"agree": 0, "disagree": 1}}, "HSE06-D3(BJ) against r²SCAN+rVV10": {"on_each_member's_sign": {"agree": 2, "disagree": 0}, "on_each_pair's_order": {"agree": 1, "disagree": 0}, "mean_difference": 0.365, "mean_absolute_difference_as_percent_of_the_mean_size": 13.2, "mean_absolute_difference_in_changes_between_members_as_percent_of_their_mean_size": 100.0}, "rev-vdW-DF2 against r²SCAN+rVV10": {"on_each_member's_sign": {"agree": 2, "disagree": 0}, "on_each_pair's_order": {"agree": 1, "disagree": 0}, "mean_difference": -0.29, "mean_absolute_difference_as_percent_of_the_mean_size": 10.5, "mean_absolute_difference_in_changes_between_members_as_percent_of_their_mean_size": 47.1}, "ωB97M-V against r²SCAN+rVV10": {"on_each_member's_sign": {"agree": 2, "disagree": 0}, "on_each_pair's_order": {"agree": 1, "disagree": 0}, "mean_difference": 0.045, "mean_absolute_difference_as_percent_of_the_mean_size": 1.6, "mean_absolute_difference_in_changes_between_members_as_percent_of_their_mean_size": 17.6}, "RPBE against r²SCAN+rVV10": {"on_each_member's_sign": {"agree": 2, "disagree": 0}, "on_each_pair's_order": {"agree": 0, "disagree": 1}, "mean_difference": -1.94, "mean_absolute_difference_as_percent_of_the_mean_size": 69.9, "mean_absolute_difference_in_changes_between_members_as_percent_of_their_mean_size": 341.2}}}, {"quantity": "the energy of the whole removal from this site, in eV", "methods_and_checks": ["A model of a step in thermal atomic layer etching. Materials and reagents are varied systematically, so this pair needn't be a known or workable etch. Each value is the energy of its equation's right side less the left, so a large positive one is a very unfavourable step. What isn't in square brackets is a gas. Each gas is the one written molecule, though some would condense or form dimers, as those of Al and Ga do strongly. Plane-wave PAW DFT, with no zero-point terms. Learned potentials proposed the structures, r²SCAN+rVV10 converged them, and any other method is a single point on those. RPBE has no dispersion term, so can put a state that dispersion binds, as it does a large adsorbed molecule, far too high. This sort of step hasn't been checked against measurements on surfaces. With two or more ligands on the atom, one search alone can miss a far lower form. "], "members": [{"member": "1", "note": "[surface] + 3 HCl + pyridine → [vacancy, 3 H] + AlCl₃(py).", "r²SCAN+rVV10": -3.23, "HSE06-D3(BJ)": -3.03, "rev-vdW-DF2": -2.91, "RPBE": -2.59, "ωB97M-V": -3.05}, {"member": "2", "note": "[surface] + 3 HCl + 2 pyridine → [vacancy, 3 H] + AlCl₃(py)₂. Its own record lists a doubt.", "r²SCAN+rVV10": -3.94, "HSE06-D3(BJ)": -3.72, "rev-vdW-DF2": -3.55, "RPBE": -2.76, "ωB97M-V": -3.76}], "agreement": {"margin": 0.03, "all methods but RPBE": {"on_each_member's_sign": {"agree": 2, "disagree": 0}, "on_each_pair's_order": {"agree": 1, "disagree": 0}}, "all methods": {"on_each_member's_sign": {"agree": 2, "disagree": 0}, "on_each_pair's_order": {"agree": 1, "disagree": 0}}, "HSE06-D3(BJ) against r²SCAN+rVV10": {"on_each_member's_sign": {"agree": 2, "disagree": 0}, "on_each_pair's_order": {"agree": 1, "disagree": 0}, "mean_difference": 0.21, "mean_absolute_difference_as_percent_of_the_mean_size": 5.9, "mean_absolute_difference_in_changes_between_members_as_percent_of_their_mean_size": 2.8}, "rev-vdW-DF2 against r²SCAN+rVV10": {"on_each_member's_sign": {"agree": 2, "disagree": 0}, "on_each_pair's_order": {"agree": 1, "disagree": 0}, "mean_difference": 0.355, "mean_absolute_difference_as_percent_of_the_mean_size": 9.9, "mean_absolute_difference_in_changes_between_members_as_percent_of_their_mean_size": 9.9}, "ωB97M-V against r²SCAN+rVV10": {"on_each_member's_sign": {"agree": 2, "disagree": 0}, "on_each_pair's_order": {"agree": 1, "disagree": 0}, "mean_difference": 0.18, "mean_absolute_difference_as_percent_of_the_mean_size": 5.0, "mean_absolute_difference_in_changes_between_members_as_percent_of_their_mean_size": 0.0}, "RPBE against r²SCAN+rVV10": {"on_each_member's_sign": {"agree": 2, "disagree": 0}, "on_each_pair's_order": {"agree": 1, "disagree": 0}, "mean_difference": 0.91, "mean_absolute_difference_as_percent_of_the_mean_size": 25.4, "mean_absolute_difference_in_changes_between_members_as_percent_of_their_mean_size": 76.1}}}, {"quantity": "the energy of the whole removal from the bulk crystal, in eV", "methods_and_checks": ["A model of a step in thermal atomic layer etching. Materials and reagents are varied systematically, so this pair needn't be a known or workable etch. Each value is the energy of its equation's right side less the left, so a large positive one is a very unfavourable step. What isn't in square brackets is a gas. Each gas is the one written molecule, though some would condense or form dimers, as those of Al and Ga do strongly. Plane-wave PAW DFT, with no zero-point terms. Learned potentials proposed the structures, r²SCAN+rVV10 converged them, and any other method is a single point on those. RPBE has no dispersion term, so can put a state that dispersion binds, as it does a large adsorbed molecule, far too high. This sort of step hasn't been checked against measurements on surfaces. With two or more ligands on the atom, one search alone can miss a far lower form. "], "members": [{"member": "1", "note": "[Al's share of the crystal] + 3 HCl + pyridine → AlCl₃(py) + 1.5 H₂O.", "r²SCAN+rVV10": -0.3, "HSE06-D3(BJ)": -0.27, "rev-vdW-DF2": -0.34, "RPBE": -0.89, "ωB97M-V": -0.21}, {"member": "2", "note": "[Al's share of the crystal] + 3 HCl + 2 pyridine → AlCl₃(py)₂ + 1.5 H₂O. Its own record lists a doubt.", "r²SCAN+rVV10": -1.02, "HSE06-D3(BJ)": -0.95, "rev-vdW-DF2": -0.99, "RPBE": -1.06, "ωB97M-V": -0.92}], "agreement": {"margin": 0.03, "all methods but RPBE": {"on_each_member's_sign": {"agree": 2, "disagree": 0}, "on_each_pair's_order": {"agree": 1, "disagree": 0}}, "all methods": {"on_each_member's_sign": {"agree": 2, "disagree": 0}, "on_each_pair's_order": {"agree": 1, "disagree": 0}}, "HSE06-D3(BJ) against r²SCAN+rVV10": {"on_each_member's_sign": {"agree": 2, "disagree": 0}, "on_each_pair's_order": {"agree": 1, "disagree": 0}, "mean_difference": 0.05, "mean_absolute_difference_as_percent_of_the_mean_size": 7.6, "mean_absolute_difference_in_changes_between_members_as_percent_of_their_mean_size": 5.6}, "rev-vdW-DF2 against r²SCAN+rVV10": {"on_each_member's_sign": {"agree": 2, "disagree": 0}, "on_each_pair's_order": {"agree": 1, "disagree": 0}, "mean_difference": -0.005, "mean_absolute_difference_as_percent_of_the_mean_size": 5.3, "mean_absolute_difference_in_changes_between_members_as_percent_of_their_mean_size": 9.7}, "ωB97M-V against r²SCAN+rVV10": {"on_each_member's_sign": {"agree": 2, "disagree": 0}, "on_each_pair's_order": {"agree": 1, "disagree": 0}, "mean_difference": 0.095, "mean_absolute_difference_as_percent_of_the_mean_size": 14.4, "mean_absolute_difference_in_changes_between_members_as_percent_of_their_mean_size": 1.4}, "RPBE against r²SCAN+rVV10": {"on_each_member's_sign": {"agree": 2, "disagree": 0}, "on_each_pair's_order": {"agree": 1, "disagree": 0}, "mean_difference": -0.315, "mean_absolute_difference_as_percent_of_the_mean_size": 47.7, "mean_absolute_difference_in_changes_between_members_as_percent_of_their_mean_size": 76.4}}}]}